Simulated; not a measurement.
{"formula": "ScSn", "space_group": "Pnma", "property": "Bader charges", "method": {"name": "r²SCAN, with Bader's analysis of the density", "program": "our DFT code", "known_error": "In our tests on over 100 crystals, our DFT code's and VASP's mean charges of an element differed by 0.01 e in the median, and by about 0.3 e at most, in perchlorates, where our DFT code's match a calculation with all the electrons."}, "notes": ["A Bader charge is not an oxidation state: in a salt it's usually smaller, and in an alloy it also counts how the atoms share the space.", "Our own script averages the atoms' charges, and gives any maximum of the density on a bond between two like atoms of a non-metal or metalloid to those atoms.", "Electrons between the atoms, as in an electride, count as an atom's unless the density has a maximum there.", "The values leave out spin–orbit coupling."], "values": {"mean_charges_e": {"Sc": 1.43, "Sn": -1.43}, "mean_basin_volumes_Å3": {"Sc": 13.4, "Sn": 34.1}}, "structure": {"cell": {"a": 7.947, "b": 4.115, "c": 5.808}, "sites": [["Sc", "4c", 0.1835, 0.25, 0.1317], ["Sn", "4c", 0.0477, 0.25, 0.6668]], "relaxed_in": "r²SCAN", "starting_structure": "a guess, made by putting other elements into a known structure and scaling its cell"}, "ground_state": {"method": "r²SCAN", "program": "our DFT code", "energy_above_hull_meV_per_atom": 67, "magnetic_order": "none"}, "notes_on_the_results": {"notes": ["The remaining notes are on the crystal's structure and ground state.", "The crystal lies 67 meV per atom above another structure of this formula, one built by analogy with a form of ScPb, in space group I4_1/amd."]}, "run_times": {"this_property": ["Our DFT code, r²SCAN single point with Bader charges (8 atoms, 490 k-points): 30 s on 4 vCPUs (Intel Xeon)."]}}